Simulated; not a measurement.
{"property": "segregation of a dopant, solute or vacancy to a planar fault", "host": "Cu", "host_structure": "fcc", "fault": "top of the slip by 1/6[1 1 -2] on (1 1 1)", "guest": "Y on a site of Cu", "series": ["Guests on sites of Cu at the top of the slip by 1/6[1 1 -2] on (1 1 1) in fcc Cu"], "definition": "A segregation energy is that of the cell with the guest at a site, less that with it at the reference, 11.4 Å from the fault's middle. A negative one means that the fault binds the guest. The crystal has slipped by 0.53 of the vector, where its energy is highest, so a negative one lowers the barrier to slip.", "method": "r²SCAN, with plane waves and PAW, in a fixed periodic cell of 132 sites, in which the faults lie 23 Å apart and the guest 8.8 Å from its images. The learned potential PET-MAD, which knows no charge, relaxed 15 starts, with the guest or its neighbours pushed off each site. r²SCAN relaxed every atom, from each ideal site, keeping each start's symmetry, with each atomic plane's centre held sideways. The plane waves faded out smoothly about a cutoff of 450 eV, with Gaussian smearing of 0.2 eV, and energies are taken to zero width. It was relaxed on 4×4×1 k-points, and its energy is on 7×7×2. The DFT code's search for lower electronic states ran on each final structure, on the coarser mesh, and included magnetic ones. PBEsol and RPBE repeated the main sites as single points on r²SCAN's structures, at 360 and 360 eV. The structures were scaled by 0.997 for PBEsol and 1.027 for RPBE, which brings the pure host to that functional's own volume. There is no spin–orbit coupling, and no vibration or temperature. Neighbours are listed out to 3.08 Å, or to 1.22 times the nearest one's distance if that is more.", "known_errors": "These segregation energies haven't been checked against measurements. Wider or longer cells, or denser k-meshes, moved the energies of ten substitutional solutes in nonmagnetic elemental metals by 0.005 eV (5%) on average, and at most by 0.02. Larger cells weren't tried in compounds. A search with three times the starts and no symmetry changed one of 13 cases drawn at random, none of them an interstitial, by over 0.01 eV. That was Ni in TiN, by 0.06, which can leave its site in several directions. A metal's expansion is an estimate, corrected by the finer mesh's stress and a guessed stiffness, and can differ by 0.05 Å from its relaxed structure's.", "segregation_energy_on_the_site_nearest_the_fault's_middle_eV": {"r2SCAN": -0.22, "PBEsol": -0.221, "RPBE": -0.191}, "agreement": "The methods agree on the sign. They span 0.03, or 14% of their mean size.", "sites": [{"height_ang": -1.06, "segregation_energy_eV": {"r2SCAN": -0.22, "PBEsol": -0.221, "RPBE": -0.191}, "r2SCAN": {"without_the_guest": {"neighbours_ang": "2 Cu at 2.471, 9 Cu at 2.529, 1 Cu at 3.018, 1 Cu at 3.081", "bader_charge_e": 0.0}, "neighbours_ang": "2 Cu at 2.638, 2 Cu at 2.647, 4 Cu at 2.675, 3 Cu at 2.726, 1 Cu at 2.988, 1 Cu at 3.036", "move_off_the_site_ang": 0.07, "bader_charge_e": 1.52, "segregation_on_the_coarser_mesh_eV": -0.203}}, {"height_ang": -3.13, "segregation_energy_eV": {"r2SCAN": -0.057, "PBEsol": -0.055, "RPBE": -0.048}, "r2SCAN": {"without_the_guest": {"neighbours_ang": "12 Cu at 2.529", "bader_charge_e": 0.0}, "neighbours_ang": "4 Cu at 2.654, 2 Cu at 2.659, 2 Cu at 2.693, 1 Cu at 2.704, 3 Cu at 2.714", "move_off_the_site_ang": 0.04, "bader_charge_e": 1.52, "segregation_on_the_coarser_mesh_eV": -0.061}}, {"height_ang": -5.19, "segregation_energy_eV": {"r2SCAN": -0.007}, "r2SCAN": {"without_the_guest": {"neighbours_ang": "12 Cu at 2.528", "bader_charge_e": 0.0}, "neighbours_ang": "6 Cu at 2.656, 6 Cu at 2.698", "move_off_the_site_ang": 0.01, "bader_charge_e": 1.51, "segregation_on_the_coarser_mesh_eV": 0.007}}, {"height_ang": -9.32, "segregation_energy_eV": {"r2SCAN": -0.001}, "r2SCAN": {"without_the_guest": {"neighbours_ang": "12 Cu at 2.528", "bader_charge_e": 0.0}, "neighbours_ang": "6 Cu at 2.656, 6 Cu at 2.696", "move_off_the_site_ang": 0.0, "bader_charge_e": 1.51, "segregation_on_the_coarser_mesh_eV": 0.003}}, {"height_ang": -11.39, "role": "the reference", "stands_at_eV": 0.0, "r2SCAN": {"without_the_guest": {"neighbours_ang": "12 Cu at 2.528", "bader_charge_e": 0.0}, "neighbours_ang": "6 Cu at 2.656, 6 Cu at 2.696", "move_off_the_site_ang": 0.0, "bader_charge_e": 1.51}}], "change_in_the_fault's_energy_for_each_percent_of_those_sites_mJ_per_m2": {"about": "It's an estimate for dilute guests spread at random, with no segregation. One part sums the energies on the 6 atomic planes of Cu nearest the fault, and is uncertain by about 0.9, from the reference alone. The other is from the fault's own stress, as each per cent changes the lattice by +0.484%, taken as alike along all axes.", "r2SCAN": -12.4, "its_parts": {"from_the_sites": -16.4, "from_the_lattice": 4.0}}, "relaxation_volume_at_the_reference_from_the_cell's_pressure_r2SCAN_ang3": 16.6, "clean_fault_r2SCAN": {"energy_mJ_per_m2": 187, "expansion_along_the_normal_ang": 0.06, "volume_for_each_site_ang3": 11.46}, "perfect_crystal_r2SCAN": {"space_group": "Fm-3m (225)", "unstrained_cell_to_which_the_indices_refer": {"a_ang": 3.576, "b_ang": 3.576, "c_ang": 3.576, "alpha": 90.0, "beta": 90.0, "gamma": 90.0}, "bulk_modulus_at_fixed_shape_and_sites_GPa": 162}, "structures_r2SCAN": {"about": "The atoms are those nearest the guest, in Å from it, with z along the fault's normal.", "cell_ang": [[7.585, -4.379, 0.0], [0.0, 8.759, 0.0], [-0.594, -0.343, 22.775]], "at_a_height_of_-1.06_ang": ["Y 0.000 0.000 0.000", "Cu 1.348 -2.267 -0.030", "Cu -1.290 2.301 -0.030", "Cu -0.634 1.197 2.275", "Cu 0.720 -1.147 2.275", "Cu 1.337 2.315 -0.094", "Cu 2.673 0.000 -0.094", "Cu -1.369 -2.298 -0.078", "Cu -2.675 -0.036 -0.078", "Cu 0.004 1.532 -2.255", "Cu 1.328 -0.762 -2.255", "Cu -1.326 -0.766 -2.257", "Cu -1.853 -1.070 2.085", "Cu 1.926 1.112 2.066", "Cu 0.007 -2.874 -2.121", "Cu -2.485 1.443 -2.121", "Cu 2.500 1.443 -2.152", "Cu -0.574 -3.248 2.072", "Cu -3.100 1.127 2.072", "Cu 3.187 -1.075 2.066", "Cu 0.662 3.298 2.066", "Cu -0.600 -0.347 4.203", "Cu 0.009 -4.356 -0.067", "Cu -3.768 2.185 -0.067", "Cu 3.775 2.180 -0.081", "Cu -1.876 3.340 2.103", "Cu 1.954 -3.295 2.103", "Cu -1.250 3.678 -2.151", "Cu 2.560 -2.922 -2.151", "Cu 3.824 -0.752 -2.169"], "at_the_reference": ["Y 0.000 0.000 0.000", "Cu 1.328 2.300 0.000", "Cu 2.656 0.000 0.000", "Cu -1.328 -2.300 0.000", "Cu 1.328 -2.300 0.000", "Cu -2.656 0.000 0.000", "Cu -1.328 2.300 0.000", "Cu -1.336 -0.771 -2.210", "Cu 1.336 0.771 2.210", "Cu -1.336 0.772 2.211", "Cu -0.001 1.543 -2.211", "Cu 0.001 -1.543 2.211", "Cu 1.336 -0.772 -2.211", "Cu -2.498 -1.442 2.072", "Cu 2.498 1.442 -2.072", "Cu 2.498 -1.442 2.072", "Cu 0.000 -2.884 -2.072", "Cu 0.000 2.884 2.072", "Cu -2.498 1.442 -2.072", "Cu 3.793 2.190 0.000", "Cu 0.000 4.379 0.000", "Cu 3.793 -2.190 0.000", "Cu 3.817 -0.748 -2.095", "Cu -1.260 -3.680 2.095", "Cu 1.260 3.680 -2.095", "Cu -3.817 0.748 2.095", "Cu -2.557 2.932 2.095", "Cu -1.260 3.681 -2.095", "Cu 1.260 -3.681 2.095", "Cu 2.557 -2.932 -2.095"]}, "run_times": ["r²SCAN relaxation of the perfect crystal, in the DFT code (1 atoms): 12 s on 8 vCPUs (AMD EPYC).", "r²SCAN single points of the perfect crystal, in the DFT code (11 atoms): 170 s on 8 vCPUs (AMD EPYC).", "r²SCAN relaxations and single points along a slip, in the DFT code, 2 runs (11 atoms): 108 to 1,056 s each on 16 vCPUs (AMD EPYC).", "a search of a guest's sites and forms on the learned potential PET-MAD (132 atoms): 46 s on 16 vCPUs (Intel Xeon).", "r²SCAN runs of the wide cell without a guest, in the DFT code, 2 runs (132 atoms): 90 to 477 s each on 16 vCPUs (AMD EPYC).", "r²SCAN relaxation and single point of a guest at one site, in the DFT code, 5 runs (132 atoms): 985 to 1,457 s each on 16 vCPUs (AMD EPYC).", "PBEsol search for the perfect crystal's volume, in the DFT code (1 atoms): 4 s on 8 vCPUs (AMD EPYC).", "PBEsol single points on r²SCAN's structures, in the DFT code, 3 runs (132 atoms): 347 to 561 s each on 16 vCPUs (AMD EPYC).", "RPBE search for the perfect crystal's volume, in the DFT code (1 atoms): 6 s on 8 vCPUs (AMD EPYC).", "RPBE single points on r²SCAN's structures, in the DFT code, 3 runs (132 atoms): 397 to 444 s each on 16 vCPUs (AMD EPYC)."]}